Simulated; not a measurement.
{"material": "P4₂/m PdS(101) on R3m RbIO₃(11-20)", "family": "junctions of semiconductors and insulators", "design": {"substrate": "RbIO3", "film": "PdS", "fit": 1}, "method": "One abrupt interface between two stoichiometric slabs in vacuum, at 0 K, with the film strained to the substrate. Indices are on the axes of each space group's standard setting. Each crystal was relaxed beforehand in r²SCAN+rVV10 in VASP. The learned potential PET-MAD ranked its faces and endings, and with D3 chose the arrangement, and but for magnetic metals and some other magnets set the film's thinning and inner displacements and each slab's far face, which DFT holds as they are. r²SCAN+rVV10 in our DFT code (PAW, 480 eV, dipole correction) relaxed up to 6 Å on each side of the interface, and the same atoms of each slab alone, for up to three pairs of endings. The values are those of the pair with the highest work of separation less the cost of its two cuts, which is the potential's less what the bare slabs gain in DFT. Band edges are those of the unstrained bulk crystals in HSE06, plus any spin–orbit shift from r²SCAN in VASP, lined up by the atoms' potentials in each slab's middle, and followed to the interface along any field there.", "check_against_measurements": {"summary": "The valence offsets were compared with published measurements on 103 pairs, whatever face was measured, and the conduction offsets on 40, many of them derived from measured gaps. They were 0.91 and 0.93 eV off (root mean square). Half of the valence offsets were within 0.38 eV, but 19 missed by over 1 eV, and the worst by 3.9 eV. Sorted afterwards, those with a face that is said to be made neutral by a partly filled plane, or with a warning of a field, did no better than predicting no change, and those with a gap of over 6 eV were about 1.2 eV off. The work and the dipole are unchecked. About a fifth of the library was added after this comparison: most of its magnets, ordered alloys and semimetals, every crystal of over 24 atoms, and those with Pr, Nd or a noble gas.", "properties": {"valence offset": {"bar": "missed, with a mean error in a change of 0.92 eV, against a bar of 0.35 and 1.76 for predicting no change", "least_change_taken_as_resolved": "0.95 eV"}, "conduction offset": {"bar": "missed, with a mean error in a change of 0.70 eV, against a bar of 0.35 and 1.42 for predicting no change", "least_change_taken_as_resolved": "0.95 eV"}}}, "warnings": ["Nothing tests how far the two crystals would react in time, or whether this interface could be grown. Other faces, endings or oxygen contents can give very different values."], "caution": "Some of these results are doubtful; see the notes after them.", "substrate": {"formula": "RbIO3", "space_group": "R3m", "lattice_lengths_A": [6.315, 6.315, 7.751], "face": "(11-20)", "cells_in_the_ending": 1, "outer_planes_before_relaxing": "O, RbIO at 1.4 Å, O at 2.8 Å", "on_the_relaxed_bare_face": "each element's outermost atom lies at a depth of 0.0 Å for O, 1.1 Å for I and 1.2 Å for Rb", "hse06_gap_eV": 3.59, "r2scan_rvv10_gap_without_spin_orbit_coupling_eV": 3.05, "spin_orbit_coupling_included": true, "bare_ionisation_energy_eV": 6.68, "bare_electron_affinity_eV": 3.09}, "film": {"formula": "PdS", "space_group": "P4_2/m", "lattice_lengths_A": [6.448, 6.448, 6.615], "face": "(101)", "cells_in_the_ending": 1, "outer_planes_before_relaxing": "PdS₂, Pd₂ at 1.0 Å, Pd₂S₂ at 2.1 Å, S₂ at 2.3 Å (the cut goes through a plane of Pd₂S₂, and leaves it partly filled, with PdS₂)", "on_the_relaxed_bare_face": "each element's outermost atom lies at a depth of 0.0 Å for S and 0.1 Å for Pd", "note": "The lattice lengths are the unstrained crystal's, and the bare levels the strained film's.", "hse06_gap_eV": 0.88, "r2scan_rvv10_gap_without_spin_orbit_coupling_eV": 0.17, "spin_orbit_coupling_included": true, "bare_ionisation_energy_eV": 6.27, "bare_electron_affinity_eV": 5.39}, "fit": "1 cell of PdS(101) on 2 of RbIO₃(11-20), with [010] along [1-102], in 56.5 Å² and 140 atoms; the film is strained by −1.9% and −3.3% in the plane and +3.3% along its normal", "values": {"valence_offset_eV": 1.54, "conduction_offset_eV": -1.16, "work_of_separation_J_per_m2": 0.74, "shortest_distance_across_A": 2.21, "interface_dipole_eV": 1.14, "alignment": "straddling (type I), with the lower conduction edge in PdS and the higher valence edge in PdS"}, "standard_errors": {}, "definitions": {"valence_offset_eV": "The film's valence edge less the substrate's.", "conduction_offset_eV": "The film's conduction edge less the substrate's.", "work_of_separation_J_per_m2": "The energy to part the interface into two relaxed slabs, with the film still strained.", "shortest_distance_across_A": "The shortest distance between an atom of the substrate and one of the film.", "interface_dipole_eV": "How far joining raises the film's levels against the substrate's, from where a common vacuum level puts them."}, "search": ["the learned potential PET-MAD, with D3's dispersion, relaxed 32 placings of 2 pairs of endings, and has a work of separation of 0.87 J/m² for this one", "RbIO₃ ends, before relaxing and in one cell of its face, in O, RbIO at 1.4 Å, O at 2.8 Å", "PdS ends, before relaxing and in one cell of its face, in PdS₂, Pd₂ at 1.0 Å, Pd₂S₂ at 2.1 Å, S₂ at 2.3 Å (the cut goes through a plane of Pd₂S₂, and leaves it partly filled, with PdS₂)"], "other_endings": ["in the same DFT with PdS ending in PdS, S at 0.3 Å, Pd₂ at 1.3 Å, PdS₂ at 2.2 Å (the cut goes through a plane of Pd₂S₂, and leaves it partly filled, with PdS), which ranks 0.64 J/m² behind: valence offset +2.07 eV, conduction offset −0.64 eV, dipole +2.30 eV and work of separation 0.08 J/m², with a bare ionisation energy of 6.91 eV for PdS and S–O nearest across (its joined cell's furthest atom, of Pd, moved 1.41 Å; less sure, for next to no gap in the joined cell, a rearranged joined cell and a rearranged bare slab)"], "bonding": "shortest distance across 2.21 Å (Pd–O, the film's atom first); contacts within 1.17 times their covalent radii and 0.7 Å of both atoms' shortest: Pd–O 3.5 per nm² at 2.21–2.23 Å, S–Rb 3.5 per nm² at 3.27–3.71 Å", "structure": {"cell_A": [[0.013, 6.324, 0.0], [-8.937, 0.0, 0.0], [0.0, 0.0, 56.0]], "symbols": "O Rb I O O O Rb I O O O Rb I O O O Rb I O O O Rb I O O O Rb I O O O Rb I O O O Rb I O O O Rb I O O O Rb I O O O Rb I O O O Rb I O O Pd S S Pd Pd S S Pd Pd S S Pd Pd S S Pd Pd S S Pd Pd S S Pd Pd S S Pd Pd S S Pd Pd S S Pd Pd S S Pd Pd S S Pd Pd S S Pd Pd S S Pd Pd S S Pd Pd S S Pd Pd S S Pd Pd S S Pd Pd S S Pd Pd S S Pd Pd S S Pd", "substrate_atoms": 60, "positions_from_the_learned_potential_A": [[-2.19, 1.74, 6.81], [-4.43, 3.22, 8.02], [-2.14, 0.27, 7.87], [-0.33, 6.24, 7.94], [-2.37, 1.08, 9.49], [-2.3, 4.35, 9.66], [-4.49, 6.26, 11.11], [-2.17, 3.22, 11.1], [-0.35, 2.99, 11.09], [-2.32, 4.41, 12.48], [-2.33, 1.25, 12.88], [-4.46, 3.16, 14.26], [-2.18, 0.08, 14.26], [-0.36, 6.19, 14.26], [-2.33, 1.25, 15.64], [-2.32, 4.41, 16.04], [-4.47, 0.0, 17.41], [-2.17, 3.24, 17.41], [-0.37, 3.03, 17.41], [-2.32, 4.41, 18.79], [-2.33, 1.25, 19.19], [-4.51, 3.13, 20.55], [-2.17, 0.04, 20.56], [-0.35, 6.1, 20.54], [-2.25, 1.22, 21.96], [-2.06, 4.36, 22.7], [-4.47, 0.01, 23.6], [-2.26, 3.03, 23.93], [-0.44, 2.65, 24.21], [-2.57, 4.05, 25.43], [-6.66, 1.74, 6.81], [-8.9, 3.22, 8.02], [-6.61, 0.27, 7.87], [-4.8, 6.24, 7.94], [-6.84, 1.08, 9.49], [-6.77, 4.35, 9.66], [-0.02, 6.26, 11.11], [-6.64, 3.22, 11.1], [-4.82, 2.99, 11.09], [-6.79, 4.41, 12.48], [-6.79, 1.25, 12.88], [-8.93, 3.16, 14.26], [-6.65, 0.08, 14.26], [-4.83, 6.19, 14.26], [-6.79, 1.25, 15.64], [-6.79, 4.41, 16.04], [-8.94, 0.0, 17.41], [-6.64, 3.24, 17.41], [-4.84, 3.03, 17.41], [-6.79, 4.41, 18.79], [-6.79, 1.25, 19.19], [-8.91, 3.12, 20.57], [-6.65, 0.08, 20.6], [-4.8, 6.22, 20.63], [-6.85, 1.27, 21.99], [-6.83, 4.47, 22.36], [-8.91, 6.11, 23.59], [-6.55, 3.47, 23.89], [-4.79, 3.07, 23.59], [-6.45, 4.88, 25.07], [-3.68, 4.57, 49.1], [-1.39, 4.88, 49.19], [-5.91, 4.22, 49.12], [-0.67, 3.03, 48.02], [-7.08, 5.93, 48.07], [-4.25, 1.59, 47.46], [-8.75, 1.02, 47.24], [-1.73, 6.1, 47.18], [-6.17, 2.86, 47.21], [-3.59, 4.81, 46.88], [-8.02, 4.19, 46.89], [-5.11, 6.29, 45.97], [-2.92, 2.82, 45.94], [-6.36, 1.75, 45.16], [-1.97, 0.86, 45.13], [-8.62, 1.24, 44.9], [-8.36, 4.53, 44.59], [-6.08, 4.9, 44.35], [-1.69, 4.04, 44.36], [-5.17, 2.91, 43.53], [-2.91, 5.84, 43.5], [-8.9, 1.61, 42.6], [-4.41, 0.98, 42.49], [-6.33, 6.04, 42.36], [-1.86, 2.88, 42.36], [-8.25, 4.78, 42.24], [-3.77, 4.15, 42.12], [-0.8, 6.24, 41.22], [-7.49, 2.84, 41.2], [-2.02, 1.72, 40.35], [-6.56, 0.87, 40.36], [-4.27, 1.25, 40.14], [-4.03, 4.51, 39.82], [-1.75, 4.89, 39.59], [-6.29, 4.04, 39.6], [-0.82, 2.91, 38.76], [-7.49, 5.84, 38.73], [-4.54, 1.61, 37.83], [-0.06, 0.98, 37.72], [-1.97, 6.04, 37.59], [-6.45, 2.88, 37.59], [-3.9, 4.78, 37.47], [-8.35, 4.15, 37.35], [-5.38, 6.24, 36.45], [-3.13, 2.84, 36.43], [-6.6, 1.72, 35.58], [-2.21, 0.87, 35.59], [-8.86, 1.25, 35.37], [-8.62, 4.51, 35.05], [-6.33, 4.89, 34.82], [-1.94, 4.04, 34.83], [-5.4, 2.91, 33.99], [-3.14, 5.84, 33.96], [-0.19, 1.61, 33.06], [-4.64, 0.98, 32.95], [-6.56, 6.04, 32.82], [-2.09, 2.88, 32.82], [-8.48, 4.78, 32.7], [-4.0, 4.15, 32.58], [-1.03, 6.24, 31.68], [-7.72, 2.84, 31.66], [-2.26, 1.71, 30.83], [-6.8, 0.87, 30.83], [-4.52, 1.23, 30.6], [-4.28, 4.51, 30.29], [-1.98, 4.89, 30.05], [-6.53, 4.03, 30.05], [-1.01, 2.92, 29.27], [-7.73, 5.82, 29.19], [-4.84, 1.56, 28.29], [-0.35, 0.94, 28.26], [-2.24, 6.02, 28.05], [-6.69, 2.92, 28.03], [-4.18, 4.79, 27.95], [-8.63, 4.17, 27.76], [-5.74, 6.17, 26.99], [-3.5, 2.83, 26.94], [-6.91, 1.66, 26.1], [-2.53, 0.94, 26.05], [-0.28, 1.62, 26.11]], "relaxed_positions_A": [[-2.19, 1.74, 6.81], [-4.43, 3.22, 8.02], [-2.14, 0.27, 7.87], [-0.33, 6.24, 7.94], [-2.37, 1.08, 9.49], [-2.3, 4.35, 9.66], [-4.49, 6.26, 11.11], [-2.17, 3.22, 11.1], [-0.35, 2.99, 11.09], [-2.32, 4.41, 12.48], [-2.33, 1.25, 12.88], [-4.46, 3.16, 14.26], [-2.18, 0.08, 14.26], [-0.36, 6.19, 14.26], [-2.33, 1.25, 15.64], [-2.32, 4.41, 16.04], [-4.47, 0.0, 17.41], [-2.17, 3.24, 17.41], [-0.37, 3.03, 17.41], [-2.32, 4.41, 18.79], [-2.33, 1.25, 19.19], [-4.5, 3.16, 20.58], [-2.17, 0.06, 20.56], [-0.36, 6.13, 20.53], [-2.27, 1.24, 21.95], [-2.08, 4.38, 22.66], [-4.46, 0.04, 23.63], [-2.26, 3.07, 23.92], [-0.45, 2.7, 24.13], [-2.54, 4.11, 25.39], [-6.66, 1.74, 6.81], [-8.9, 3.22, 8.02], [-6.61, 0.27, 7.87], [-4.8, 6.24, 7.94], [-6.84, 1.08, 9.49], [-6.77, 4.35, 9.66], [-0.02, 6.26, 11.11], [-6.64, 3.22, 11.1], [-4.82, 2.99, 11.09], [-6.79, 4.41, 12.48], [-6.79, 1.25, 12.88], [-8.93, 3.16, 14.26], [-6.65, 0.08, 14.26], [-4.83, 6.19, 14.26], [-6.79, 1.25, 15.64], [-6.79, 4.41, 16.04], [-8.94, 0.0, 17.41], [-6.64, 3.24, 17.41], [-4.84, 3.03, 17.41], [-6.79, 4.41, 18.79], [-6.79, 1.25, 19.19], [-8.9, 3.13, 20.62], [-6.65, 0.1, 20.6], [-4.82, 6.22, 20.61], [-6.83, 1.28, 21.96], [-6.82, 4.5, 22.34], [-8.91, 6.12, 23.61], [-6.55, 3.49, 23.87], [-4.8, 3.09, 23.56], [-6.43, 4.89, 25.03], [-3.69, 4.6, 49.1], [-1.4, 4.91, 49.19], [-5.92, 4.25, 49.12], [-0.68, 3.06, 48.02], [-7.09, 5.96, 48.06], [-4.26, 1.62, 47.46], [-8.76, 1.05, 47.24], [-1.74, 6.13, 47.18], [-6.18, 2.9, 47.21], [-3.6, 4.84, 46.88], [-8.03, 4.22, 46.89], [-5.12, 6.32, 45.97], [-2.93, 2.85, 45.94], [-6.37, 1.78, 45.16], [-1.98, 0.89, 45.13], [-8.63, 1.27, 44.9], [-8.37, 4.56, 44.59], [-6.09, 4.93, 44.35], [-1.7, 4.07, 44.36], [-5.18, 2.94, 43.53], [-2.92, 5.87, 43.5], [-8.91, 1.64, 42.6], [-4.42, 1.01, 42.49], [-6.34, 6.07, 42.36], [-1.87, 2.91, 42.36], [-8.26, 4.81, 42.23], [-3.78, 4.18, 42.12], [-0.81, 6.27, 41.22], [-7.5, 2.87, 41.19], [-2.03, 1.75, 40.35], [-6.57, 0.9, 40.36], [-4.28, 1.28, 40.13], [-4.04, 4.54, 39.82], [-1.76, 4.92, 39.59], [-6.3, 4.07, 39.6], [-0.83, 2.94, 38.76], [-7.5, 5.87, 38.73], [-4.55, 1.64, 37.83], [-0.07, 1.01, 37.72], [-1.98, 6.07, 37.59], [-6.46, 2.91, 37.59], [-3.91, 4.81, 37.47], [-8.36, 4.18, 37.35], [-5.39, 6.27, 36.45], [-3.14, 2.87, 36.42], [-6.61, 1.75, 35.58], [-2.22, 0.9, 35.59], [-8.87, 1.28, 35.37], [-8.63, 4.54, 35.05], [-6.34, 4.92, 34.82], [-1.95, 4.07, 34.83], [-5.41, 2.94, 33.99], [-3.15, 5.87, 33.96], [-0.2, 1.64, 33.06], [-4.65, 1.01, 32.95], [-6.57, 6.07, 32.82], [-2.1, 2.91, 32.82], [-8.49, 4.81, 32.7], [-4.01, 4.18, 32.58], [-1.04, 6.27, 31.68], [-7.73, 2.87, 31.65], [-2.25, 1.75, 30.81], [-6.8, 0.9, 30.82], [-4.51, 1.26, 30.59], [-4.28, 4.54, 30.29], [-1.98, 4.91, 30.05], [-6.54, 4.06, 30.05], [-1.0, 2.96, 29.25], [-7.74, 5.85, 29.19], [-4.83, 1.61, 28.28], [-0.32, 0.99, 28.25], [-2.21, 6.04, 28.05], [-6.68, 2.93, 28.02], [-4.16, 4.82, 27.96], [-8.61, 4.21, 27.75], [-5.71, 6.2, 27.02], [-3.49, 2.86, 26.94], [-6.88, 1.67, 26.06], [-2.5, 0.98, 26.07], [-0.25, 1.66, 26.1]], "largest_force_eV_per_A": 0.04}, "notes_on_the_results": {"warnings": ["PdS's bare levels, and so the dipole, are those of its partly filled plane, and may be far from a real surface's. So may the line-up, where the crystals hardly bond."]}, "run_times": ["structure search with the learned potential PET-MAD and D3 (140 atoms): 573 s on 16 vCPUs (AMD EPYC).", "r²SCAN+rVV10 potentials and edges of a bulk crystal in our DFT code, 2 runs (5 to 16 atoms): 5 to 8 s each on 16 vCPUs (AMD EPYC, Intel Xeon).", "HSE06 band edges of a bulk crystal in our DFT code, 2 runs (5 to 16 atoms): 7 to 10 s each on 16 vCPUs (AMD EPYC).", "r²SCAN+rVV10 relaxation of a slab in our DFT code, 5 runs (60 to 140 atoms): 172 to 824 s each on 16 vCPUs (Intel Xeon).", "r²SCAN+rVV10 single point of a slab in our DFT code, 5 runs (60 to 140 atoms): 88 to 526 s each on 16 vCPUs (Intel Xeon)."]}